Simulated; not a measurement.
{"material": "Pm-3m LuPd(110) on P-3m1 SnSe₂(0001)", "family": "metals on semiconductors and insulators", "design": {"substrate": "SnSe2", "film": "LuPd", "fit": 1}, "method": "One abrupt interface between two stoichiometric slabs in vacuum, at 0 K, with the film strained to the substrate. Indices are on the axes of each space group's standard setting. Each crystal was relaxed beforehand in r²SCAN+rVV10 in VASP. The learned potential PET-MAD ranked its faces and endings, and with D3 chose the arrangement, and but for magnetic metals and some other magnets set the film's thinning and inner displacements and each slab's far face, which DFT holds as they are. r²SCAN+rVV10 in our DFT code (PAW, 480 eV, dipole correction) relaxed up to 6 Å on each side of the interface, and the same atoms of each slab alone, for up to three pairs of endings. The values are those of the pair with the highest work of separation less the cost of its two cuts, which is the potential's less what the bare slabs gain in DFT. Band edges are those of the unstrained bulk crystals in HSE06, plus any spin–orbit shift from r²SCAN in VASP, lined up by the atoms' potentials in each slab's middle, and followed to the interface along any field there.", "check_against_measurements": {"summary": "The barriers were compared with published measurements on 249 pairs, whatever face was measured and with a pair's two barriers related by its measured gap, and were 0.45 eV off for electrons and 0.53 for holes (root mean square), with the largest misses on wide gaps. Their differences between two substrates under one metal beat predicting none, though for electrons only narrowly without the gaps of over 5 eV, but those between two metals on one substrate didn't: they were 0.44 eV off against 0.38, though 70% of those measured at 0.2 eV or more had the right sign. The works were compared with those of 62 pairs, mostly from liquid drops on ceramics or glass and then raised by 28% (the median by which the solid metals' calculated surface energies exceed their liquids' measured surface tensions), and were 0.76 J/m² too high on average, most of all on nitrides, SiC and diamond, and their differences were worse than predicting none (1.04 against 0.54 J/m²). The dipole is unchecked. Where two metals' barriers were calculated to differ by 0.65 eV or more, the measured difference was typically a third of that, so a ranking of metals is the calculation's, and may not hold in real contacts. The 25 electron barriers that were calculated at 0.6 eV or less, with 1.5 eV or more for holes, were 0.5 eV too low on average. About a fifth of the library was added after this comparison: most of its magnets, ordered alloys and semimetals, every crystal of over 24 atoms, and those with Pr, Nd or a noble gas. Eleven electron barriers with those metals, seven of them Cr's, were then 0.77 eV off, or 0.43 without Cr on BN, which was 2.2 eV too low. Three more were stopped unfinished.", "properties": {"electron barrier": {"bar": "missed, with an error in a change of substrate of 0.63 eV, against a bar of 0.40 and 1.31 for predicting no change", "least_change_taken_as_resolved": "0.65 eV"}, "hole barrier": {"bar": "missed, with an error in a change of substrate of 0.80 eV, against a bar of 0.40 and 1.71 for predicting no change", "least_change_taken_as_resolved": "0.8 eV"}}, "failed": {"a barrier's change between two metals on one substrate": "an error of 0.44 eV, against a bar of 0.40 and 0.38 for predicting no change", "work of separation": "an error in a change of 1.04 J/m², against a bar of 0.45 and 0.54 for predicting no change"}}, "known_limit": "Against measurements of liquid metals on crystals with a gap, this method's works of separation did worse than predicting no change. They are those of ideal, clean faces, and can be many times the measured ones, above all on diamond, SiC and nitrides. Where our DFT code holds a lanthanide's 4f shell in the core, it uses pslibrary's PAW files with an added f projector. That projector was set by agreement with VASP, so a repeat in VASP isn't wholly independent.", "warnings": ["The 4f electrons of Lu are held in the core, as for a trivalent atom, by pslibrary's PAW files with an added f projector that was set by agreement with VASP.", "Nothing tests how far the two crystals would react in time, or whether this interface could be grown. Other faces, endings or oxygen contents can give very different values."], "substrate": {"formula": "SnSe2", "space_group": "P-3m1", "lattice_lengths_A": [3.835, 3.835, 6.22], "face": "(0001)", "cells_in_the_ending": 1, "outer_planes_before_relaxing": "Se, Sn at 1.6 Å", "on_the_relaxed_bare_face": "each element's outermost atom lies at a depth of 0.0 Å for Se and 1.6 Å for Sn", "hse06_gap_eV": 1.27, "r2scan_rvv10_gap_without_spin_orbit_coupling_eV": 0.89, "spin_orbit_coupling_included": true, "bare_ionisation_energy_eV": 6.45, "bare_electron_affinity_eV": 5.18}, "film": {"formula": "LuPd", "space_group": "Pm-3m", "lattice_lengths_A": [3.395, 3.395, 3.395], "face": "(110)", "cells_in_the_ending": 1, "outer_planes_before_relaxing": "LuPd, LuPd at 2.4 Å", "on_the_relaxed_bare_face": "each element's outermost atom lies at a depth of 0.0 Å for Lu and 0.2 Å for Pd", "note": "The lattice lengths are the unstrained crystal's, and the bare levels the strained film's.", "bare_work_function_eV": 3.59}, "fit": "4 cells of LuPd(110) on 5 of SnSe₂(0001), with [001] along [1-100], in 63.7 Å² and 100 atoms; the film is strained by −0.2% and −2.2% in the plane and +1.4% along its normal", "values": {"electron_barrier_eV": 0.34, "hole_barrier_eV": 0.93, "work_of_separation_J_per_m2": 2.36, "shortest_distance_across_A": 2.45, "interface_dipole_eV": -1.93}, "standard_errors": {}, "definitions": {"electron_barrier_eV": "The substrate's conduction edge less the Fermi level.", "hole_barrier_eV": "The Fermi level less the substrate's valence edge.", "work_of_separation_J_per_m2": "The energy to part the interface into two relaxed slabs, with the film still strained.", "shortest_distance_across_A": "The shortest distance between an atom of the substrate and one of the film.", "interface_dipole_eV": "How far joining raises the film's levels against the substrate's, from where a common vacuum level puts them."}, "search": ["the learned potential PET-MAD, with D3's dispersion, relaxed 32 placings, and has a work of separation of 2.50 J/m² for this one", "SnSe₂ ends, before relaxing and in one cell of its face, in Se, Sn at 1.6 Å", "LuPd ends, before relaxing and in one cell of its face, in LuPd, LuPd at 2.4 Å"], "other_endings": [], "bonding": "shortest distance across 2.45 Å (Pd–Se, the film's atom first); contacts within 1.17 times their covalent radii and 0.7 Å of both atoms' shortest: Pd–Se 6.3 per nm² at 2.45–2.62 Å, Lu–Se 15.7 per nm² at 2.65–2.79 Å", "structure": {"cell_A": [[0.0, 6.642, 0.0], [-9.586, -3.321, 0.0], [0.0, 0.0, 48.0]], "symbols": "Se Sn Se Se Sn Se Se Sn Se Se Sn Se Se Sn Se Se Sn Se Se Sn Se Se Sn Se Se Sn Se Se Sn Se Se Sn Se Se Sn Se Se Sn Se Se Sn Se Se Sn Se Se Sn Se Se Sn Se Se Sn Se Se Sn Se Se Sn Se Lu Pd Lu Pd Lu Pd Lu Pd Lu Pd Lu Pd Lu Pd Lu Pd Lu Pd Lu Pd Lu Pd Lu Pd Lu Pd Lu Pd Lu Pd Lu Pd Lu Pd Lu Pd Lu Pd Lu Pd", "substrate_atoms": 60, "positions_from_the_learned_potential_A": [[-5.74, 1.11, 6.94], [-7.66, 0.0, 8.51], [-7.66, 2.22, 10.08], [-5.75, 1.11, 13.12], [-7.67, -0.0, 14.69], [-7.67, 2.21, 16.27], [-5.75, 1.11, 19.34], [-7.67, -0.0, 20.91], [-7.67, 2.21, 22.49], [-5.77, 1.11, 25.41], [-7.68, 0.0, 27.01], [-7.51, 2.5, 29.29], [-1.91, 1.11, 6.94], [-3.83, 0.0, 8.51], [-3.83, 2.22, 10.08], [-1.92, 1.11, 13.12], [-3.83, -0.0, 14.69], [-3.83, 2.21, 16.27], [-1.92, 1.11, 19.34], [-3.83, -0.0, 20.91], [-3.83, 2.21, 22.49], [-1.9, 1.11, 25.42], [-3.84, -0.01, 26.92], [-3.84, 2.49, 28.8], [-3.83, 4.43, 6.94], [-5.74, 3.32, 8.51], [-5.75, -1.1, 10.08], [-3.83, 4.43, 13.12], [-5.75, 3.32, 14.69], [-5.75, -1.11, 16.27], [-3.83, 4.43, 19.34], [-5.75, 3.32, 20.91], [-5.75, -1.11, 22.49], [-3.83, 4.43, 25.28], [-5.75, 3.36, 26.82], [-5.58, -0.86, 29.39], [-7.66, -2.21, 6.94], [-9.58, -3.32, 8.51], [-9.58, -1.1, 10.08], [-7.67, -2.21, 13.12], [0.0, 0.0, 14.69], [0.0, 2.21, 16.27], [-7.67, -2.21, 19.34], [0.0, 0.0, 20.91], [0.0, 2.21, 22.49], [-7.73, -2.17, 25.38], [-9.57, -3.31, 27.02], [-0.17, 2.5, 29.3], [-9.58, 1.11, 6.94], [-1.91, 3.32, 8.51], [-1.91, 5.54, 10.08], [0.0, 4.43, 13.12], [-1.92, 3.32, 14.69], [-1.92, 5.53, 16.27], [0.0, 4.43, 19.34], [-1.92, 3.32, 20.91], [-1.92, 5.53, 22.49], [-9.55, 1.15, 25.4], [-1.94, 3.36, 26.84], [-2.06, 5.77, 29.37], [-8.63, 0.83, 41.06], [-6.24, -0.84, 40.79], [-6.22, 0.82, 38.54], [-8.62, -0.84, 38.69], [-8.61, 0.82, 36.16], [-6.22, -0.84, 36.16], [-6.18, 0.85, 33.8], [-8.59, -0.84, 33.69], [-8.63, 0.83, 31.08], [-6.42, -0.83, 31.72], [-3.83, 0.83, 41.06], [-1.44, 5.81, 40.79], [-1.43, 0.82, 38.54], [-3.83, -0.84, 38.69], [-3.82, 0.82, 36.16], [-1.42, 5.8, 36.16], [-1.46, 0.85, 33.8], [-3.82, -0.84, 33.61], [-3.82, 0.77, 30.85], [-1.26, 5.81, 31.71], [-8.63, -2.49, 41.06], [-6.24, 2.49, 40.79], [-6.22, 4.14, 38.54], [-8.62, 2.48, 38.69], [-8.61, -2.5, 36.16], [-6.22, 2.48, 36.16], [-6.18, 4.11, 33.79], [-8.65, 2.48, 33.67], [-8.62, -2.49, 31.09], [-6.12, 2.46, 31.57], [-3.83, 4.15, 41.06], [-1.44, 2.49, 40.79], [-1.43, 4.14, 38.54], [-3.83, 2.48, 38.69], [-3.82, 4.14, 36.16], [-1.42, 2.48, 36.16], [-1.46, 4.11, 33.79], [-3.82, 2.47, 33.44], [-3.82, 4.18, 30.86], [-1.53, 2.47, 31.57]], "relaxed_positions_A": [[-5.74, 1.11, 6.94], [-7.66, 0.0, 8.51], [-7.66, 2.22, 10.08], [-5.75, 1.11, 13.12], [-7.67, 0.0, 14.69], [-7.67, 2.21, 16.27], [-5.75, 1.11, 19.34], [-7.67, 0.0, 20.91], [-7.67, 2.21, 22.49], [-5.76, 1.14, 25.46], [-7.71, -0.01, 26.96], [-7.48, 2.46, 29.41], [-1.91, 1.11, 6.94], [-3.83, 0.0, 8.51], [-3.83, 2.22, 10.08], [-1.92, 1.11, 13.12], [-3.83, 0.0, 14.69], [-3.83, 2.21, 16.27], [-1.92, 1.11, 19.34], [-3.83, 0.0, 20.91], [-3.83, 2.21, 22.49], [-1.91, 1.14, 25.45], [-3.83, -0.03, 26.93], [-3.83, 2.5, 28.89], [-3.83, 4.43, 6.94], [-5.74, 3.32, 8.51], [-5.75, -1.1, 10.08], [-3.83, 4.43, 13.12], [-5.75, 3.32, 14.69], [-5.75, -1.11, 16.27], [-3.83, 4.43, 19.34], [-5.75, 3.32, 20.91], [-5.75, -1.11, 22.49], [-3.84, 4.44, 25.28], [-5.76, 3.41, 26.87], [-5.59, -0.9, 29.54], [-7.66, -2.21, 6.94], [-9.58, -3.32, 8.51], [-9.58, -1.1, 10.08], [-7.67, -2.21, 13.12], [0.0, 0.0, 14.69], [0.0, 2.21, 16.27], [-7.67, -2.21, 19.34], [0.0, 0.0, 20.91], [0.0, 2.21, 22.49], [-7.73, -2.18, 25.33], [-9.55, -3.34, 26.96], [-0.18, 2.45, 29.41], [-9.58, 1.11, 6.94], [-1.91, 3.32, 8.51], [-1.91, 5.54, 10.08], [0.0, 4.43, 13.12], [-1.92, 3.32, 14.69], [-1.92, 5.53, 16.27], [0.0, 4.43, 19.34], [-1.92, 3.32, 20.91], [-1.92, 5.53, 22.49], [-9.52, 1.14, 25.32], [-1.92, 3.41, 26.86], [-2.06, 5.74, 29.54], [-8.64, 0.83, 41.1], [-6.25, -0.83, 40.83], [-6.24, 0.82, 38.58], [-8.63, -0.84, 38.73], [-8.62, 0.82, 36.2], [-6.23, -0.84, 36.2], [-6.18, 0.86, 33.84], [-8.6, -0.84, 33.78], [-8.65, 0.82, 31.14], [-6.5, -0.83, 31.81], [-3.85, 0.83, 41.1], [-1.46, 5.81, 40.83], [-1.44, 0.82, 38.58], [-3.84, -0.84, 38.73], [-3.83, 0.82, 36.2], [-1.43, 5.8, 36.2], [-1.47, 0.85, 33.84], [-3.83, -0.84, 33.69], [-3.83, 0.77, 30.9], [-1.15, 5.81, 31.81], [-8.64, -2.49, 41.1], [-6.25, 2.49, 40.83], [-6.24, 4.14, 38.58], [-8.63, 2.49, 38.73], [-8.62, -2.5, 36.2], [-6.23, 2.48, 36.2], [-6.18, 4.11, 33.83], [-8.64, 2.49, 33.78], [-8.59, -2.5, 31.15], [-6.06, 2.46, 31.62], [-3.85, 4.15, 41.1], [-1.46, 2.49, 40.83], [-1.44, 4.14, 38.58], [-3.84, 2.49, 38.73], [-3.83, 4.14, 36.2], [-1.43, 2.48, 36.2], [-1.48, 4.1, 33.83], [-3.83, 2.47, 33.51], [-3.82, 4.16, 30.96], [-1.59, 2.45, 31.62]], "largest_force_eV_per_A": 0.03}, "run_times": ["structure search with the learned potential PET-MAD and D3 (100 atoms): 155 s on 16 vCPUs (AMD EPYC).", "r²SCAN+rVV10 potentials and edges of a bulk crystal in our DFT code (3 atoms): 5 s on 16 vCPUs (Intel Xeon).", "HSE06 band edges of a bulk crystal in our DFT code (3 atoms): 6 s on 16 vCPUs (AMD EPYC).", "r²SCAN+rVV10 relaxation of a slab in our DFT code, 2 runs (40 to 100 atoms): 96 to 1,881 s each on 16 vCPUs (AMD EPYC).", "r²SCAN+rVV10 single point of a slab in our DFT code, 2 runs (40 to 100 atoms): 119 to 4,008 s each on 16 vCPUs (AMD EPYC).", "r²SCAN+rVV10 relaxation of a slab in our DFT code (60 atoms): 63 s on 16 vCPUs (AMD EPYC).", "r²SCAN+rVV10 single point of a slab in our DFT code (60 atoms): 103 s on 16 vCPUs (AMD EPYC)."]}